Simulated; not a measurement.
{"formula": "CaY3Co8P8", "space_group": "P4/mmm", "property": "Bader charges", "method": {"name": "r²SCAN, with Bader's analysis of the density", "program": "our DFT code", "known_error": "In our tests on over 100 crystals, our DFT code's and VASP's mean charges of an element differed by 0.01 e in the median, and by about 0.3 e at most, in perchlorates, where our DFT code's match a calculation with all the electrons."}, "notes": ["Sites are numbered by element in the order of the structure's list, and are given only where an element's atoms differ by 0.05 e or more.", "A Bader charge is not an oxidation state: in a salt it's usually smaller, and in an alloy it also counts how the atoms share the space.", "Our own script averages the atoms' charges, and gives any maximum of the density on a bond between two like atoms of a non-metal or metalloid to those atoms.", "Electrons between the atoms, as in an electride, count as an atom's unless the density has a maximum there.", "The remaining notes are on the crystal's structure and ground state.", "r²SCAN can give a metal moments that are too large, or that the real one lacks, and can choose the wrong order."], "caution": "The crystal's structure or ground state is in some doubt; see the notes after the results.", "values": {"mean_charges_e": {"Ca": 1.37, "Y": 1.73, "Co": 0.0, "P": -0.82}, "charges_of_unlike_sites_e": {"P1": -0.81, "P2": -0.85, "P3": -0.76, "P4": -0.85}, "mean_basin_volumes_Å3": {"Ca": 11.8, "Y": 13.7, "Co": 11.4, "P": 16.4}}, "structure": {"cell": {"a": 3.838, "c": 18.724}, "sites": [["Ca", "1a", 0, 0, 0], ["Y", "1b", 0, 0, 0.5], ["Y", "2h", 0.5, 0.5, 0.2513], ["Co", "4i", 0, 0.5, 0.1266], ["Co", "4i", 0, 0.5, 0.3754], ["P", "2g", 0, 0, 0.1856], ["P", "2g", 0, 0, 0.3153], ["P", "2h", 0.5, 0.5, 0.0659], ["P", "2h", 0.5, 0.5, 0.4357]], "relaxed_in": "r²SCAN", "starting_structure": "a guess, made by putting other elements into another crystal's structure, and relaxing or resizing it with learned potentials"}, "ground_state": {"method": "r²SCAN", "program": "our DFT code", "energy_above_hull_meV_per_atom": 0, "magnetic_order": "antiferromagnetic", "kind_of_order_is_decided_in_this_method": false}, "notes_on_the_results": {"notes": ["The remaining notes are on the crystal's structure and ground state.", "The magnetic order is undecided, since the lowest states are too close to rank with confidence."]}, "run_times": {"this_property": ["Our DFT code, r²SCAN single point with Bader charges (40 atoms, 162 k-points, spin-polarised): 94 s on 16 vCPUs (AMD EPYC)."]}}